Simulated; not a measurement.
{"formula": "TlAt5", "space_group": "Cm", "property": "electric field gradients and quadrupole couplings", "method": {"name": "r²SCAN+rVV10", "program": "dft", "known_error": "In our tests on 74 crystals, 83 quadrupole couplings of various elements lay typically 10% from the measured ones, and within 25% four times in five, though small ones can be far off."}, "notes": ["The gradients are for atoms at rest. Vzz is the tensor's principal value of largest size. A site's number counts its element's sites in the structure's order.", "Spin–orbit coupling is left out, which can move the gradients at and beside Tl and At. In our tests it moved some heavy elements' by next to nothing, and Bi's in Bi₂Se₃ by over half.", "The remaining notes are on the crystal's structure and ground state.", "Nearly all the compounds of At from which the hull is built are copies of like elements' compounds, so a missing competing phase is likelier than usual.", "Spin–orbit coupling, left out unless a result names it, is strong in At. In our r²SCAN tests it raised four astatides' formation energies by 0.2 eV per At atom, lowered KAtF₄'s by as much, and narrowed the astatides' gaps by up to 0.9 eV.", "The ground state's two gaps alone don't show whether spin–orbit coupling has inverted the bands.", "The gap in r²SCAN+rVV10 is typically 20 to 30% too narrow, by our tests.", "With spin–orbit coupling a gap in r²SCAN+rVV10 is usually too narrow, unless the bands are inverted, so it needn't be nearer the real one than the gap without."], "caution": "The crystal's structure or ground state is in some doubt; see the notes after the results.", "structure": {"cell": {"a": 11.872, "b": 4.706, "c": 11.039, "beta": 112.37}, "sites": [["Tl", "2a", 0, 0, 0], ["At", "2a", 0.1202, 0, 0.5283], ["At", "2a", 0.2504, 0, 0.3281], ["At", "2a", 0.3918, 0, 0.7222], ["At", "2a", 0.4254, 0, 0.1869], ["At", "2a", 0.6642, 0, 0.9021]], "relaxed_in": "r²SCAN+rVV10", "starting_structure": "a guess, made by putting other elements into another crystal's structure, with its cell estimated from like compounds, by learned potentials and a fit to DFT's volumes"}, "values": {"sites": {"Tl": {"Vzz_1e21_V_per_m2": 6.52, "asymmetry": 0.48}, "At1": {"Vzz_1e21_V_per_m2": -152, "asymmetry": 0.14, "Vzz_axis": "along b"}, "At2": {"Vzz_1e21_V_per_m2": 299, "asymmetry": 0.1, "Vzz_axis": "towards a neighbouring At"}, "At3": {"Vzz_1e21_V_per_m2": 289, "asymmetry": 0.0, "Vzz_axis": "towards a neighbouring At"}, "At4": {"Vzz_1e21_V_per_m2": 164, "asymmetry": 0.13, "Vzz_axis": "towards a neighbouring At"}, "At5": {"Vzz_1e21_V_per_m2": 149, "asymmetry": 0.07, "Vzz_axis": "towards a neighbouring At"}}}, "ground_state": {"method": "r²SCAN+rVV10", "program": "dft", "energy_above_hull_meV_per_atom": 55, "magnetic_order": "none"}, "notes_on_the_results": {"notes": ["By Löwdin's projections, At2's p orbital along the axis of Vzz holds 1.07 electrons, and the two across it 1.93 each on average; At3's p orbital along the axis of Vzz holds 1.09 electrons, and the two across it 1.90 each on average; At4's p orbital along the axis of Vzz holds 1.36 electrons, and the two across it 1.87 each on average. These counts move charge from anions to cations, so they compare only between sites with like neighbours, and to about 0.03 electron. In our tests such counts followed large changes of a gradient, but not always those of about 10%.", "We haven't compared a gradient at Tl, At1, At2, At3, At4 and At5 with measurement, so the known error doesn't cover it.", "The remaining notes are on the crystal's structure and ground state.", "The crystal's relaxation moved far from the starting structure."]}, "run_times": {"this_property": ["r²SCAN+rVV10 single point with electric field gradients (6 atoms, 128 k-points): 23 s on 4 vCPUs (AMD EPYC).", "r²SCAN+rVV10 single point (6 atoms, 128 k-points): 34 s on 4 vCPUs (AMD EPYC).", "Together these used 3.8 vCPU-minutes."]}}